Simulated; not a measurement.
{"material": "amorphous Ge₃₂Si₁₄As₁₁Se₄₃", "family": "chalcogenide glasses", "design": {"Ge": 32, "As": 11, "Sb": 0, "Si": 14, "Ga": 0, "chalcogens": {"Se": 100}}, "nominal_atomic_percent": {"Ge": 32, "Si": 14, "As": 11, "Se": 43.0}, "method": "One small cell of this glass, which a learned potential quenched from the melt. r²SCAN-D3 in the DFT code relaxed the atoms without spin, in a cell whose volume the potential had set, and HSE06 was run on the result. A gap lies between a cell's highest filled and lowest empty levels at Γ. The gap without tail states leaves about four orbitals per hundred atoms out of each band. The formation energy is from the elements' crystals, with no correction. The quench is many orders of magnitude faster than any real melt's, and the glass has no hydrogen or pores, so a deposited film may be denser or lighter. This composition may crystallise or unmix when it is really melted. In tests r²SCAN-D3 lowered the potential's resting cells by 20 to 75 meV/atom, so the potential's structures are approximate.", "check_against_measurements": "None of these values has been checked against measurements.", "atoms_in_the_cell": {"As": 8, "Ge": 25, "Se": 34, "Si": 11}, "shows_crystalline_order": false, "formation_energy_ev_per_atom": -0.137, "r2scan_gap_ev": 0.462, "r2scan_gap_without_tail_states_ev": 1.354, "hse06_gap_ev": 0.744, "hse06_gap_without_tail_states_ev": 1.738, "relaxation": {"converged": true, "steps": 18, "energy_change_ev": -1.701, "largest_force_left_ev_per_angstrom": 0.047}, "structure_from_the_learned_potential": {"cubic_cell_side_angstrom": 12.897, "positions_angstrom": {"As": [[10.964, 3.632, 7.099], [6.87, 5.023, 2.707], [11.757, 2.131, 8.915], [1.459, 4.5, 11.177], [12.644, 2.876, 5.458], [12.419, 5.568, 7.738], [0.956, 10.328, 3.003], [12.486, 3.68, 12.538]], "Ge": [[12.388, 10.662, 8.522], [9.292, 0.868, 5.103], [6.858, 9.281, 0.176], [6.003, 12.328, 2.398], [12.134, 0.63, 1.469], [10.069, 10.9, 9.443], [8.998, 12.22, 11.318], [0.691, 8.442, 8.388], [2.949, 9.34, 9.221], [3.105, 4.602, 6.568], [11.079, 5.702, 12.281], [3.927, 7.846, 2.17], [0.797, 5.161, 5.633], [1.445, 8.127, 2.056], [7.567, 7.245, 1.639], [6.803, 9.105, 10.496], [2.892, 2.38, 10.907], [12.153, 10.938, 1.265], [1.893, 2.556, 2.264], [1.336, 8.544, 12.469], [0.44, 6.285, 3.345], [0.74, 12.256, 10.125], [10.548, 9.311, 12.778], [10.017, 7.196, 1.157], [0.137, 4.265, 1.974]], "Se": [[6.828, 1.286, 1.141], [6.684, 5.78, 6.621], [3.669, 3.393, 3.639], [3.002, 11.739, 9.477], [4.935, 9.168, 7.756], [5.044, 10.617, 1.047], [12.446, 11.639, 6.306], [3.978, 7.021, 4.503], [0.849, 0.675, 3.306], [10.114, 1.691, 2.719], [1.391, 8.415, 5.996], [7.322, 2.368, 5.067], [7.694, 11.832, 4.199], [6.703, 12.428, 10.62], [8.045, 2.438, 8.675], [4.357, 0.014, 3.978], [3.419, 8.268, 11.33], [2.229, 2.679, 7.965], [9.564, 4.99, 10.527], [3.335, 5.998, 8.582], [12.466, 7.501, 11.187], [9.924, 5.139, 4.256], [8.675, 11.521, 7.584], [6.521, 6.702, 10.069], [9.711, 1.512, 12.058], [10.681, 8.802, 4.672], [5.166, 3.214, 11.196], [3.639, 5.828, 0.703], [5.412, 0.165, 7.369], [7.407, 8.309, 3.841], [8.702, 10.943, 0.571], [3.036, 1.272, 0.486], [1.018, 10.987, 12.403], [9.319, 8.778, 10.277]], "Si": [[11.369, 3.452, 3.531], [0.554, 3.84, 9.059], [12.733, 9.761, 5.013], [11.052, 6.949, 3.332], [5.014, 2.477, 0.432], [4.789, 4.296, 1.869], [6.206, 0.416, 5.249], [7.37, 0.229, 8.556], [9.819, 2.738, 10.146], [6.174, 6.499, 4.485], [5.354, 6.962, 8.146]]}}, "structure_relaxed_by_dft": {"cubic_cell_side_angstrom": 12.897, "positions_angstrom": {"As": [[10.751, 3.824, 6.998], [6.865, 4.988, 2.53], [11.471, 2.222, 8.799], [1.298, 4.397, 11.106], [12.427, 2.757, 5.503], [12.423, 5.609, 7.61], [0.856, 10.334, 2.949], [12.372, 3.712, 12.637]], "Ge": [[12.665, 10.946, 8.561], [9.403, 0.837, 4.752], [6.787, 9.346, 0.012], [5.905, 12.333, 2.376], [12.27, 0.763, 1.349], [10.284, 11.184, 9.672], [8.945, 12.361, 11.447], [0.751, 8.547, 8.347], [2.98, 9.39, 9.299], [3.332, 4.332, 6.545], [11.085, 5.789, 12.398], [4.195, 7.633, 2.151], [0.944, 4.94, 5.632], [1.741, 8.144, 2.257], [7.355, 7.338, 1.673], [6.796, 9.096, 10.246], [2.404, 2.174, 10.671], [12.155, 11.025, 1.119], [1.964, 2.472, 2.433], [1.446, 8.501, 12.627], [0.53, 6.275, 3.361], [1.271, 12.573, 10.146], [10.529, 9.321, 12.846], [9.902, 7.241, 1.206], [0.305, 4.236, 2.0]], "Se": [[6.678, 1.316, 1.169], [6.732, 5.803, 6.67], [3.894, 3.222, 3.557], [3.429, 11.746, 9.713], [4.908, 9.116, 7.804], [4.975, 10.647, 1.011], [12.233, 11.671, 6.265], [4.006, 6.832, 4.513], [0.816, 0.652, 3.387], [10.141, 1.753, 2.49], [1.545, 8.678, 6.032], [7.409, 2.358, 4.991], [7.72, 11.826, 4.055], [6.69, 12.394, 10.703], [7.831, 2.599, 8.82], [4.376, 12.714, 4.149], [3.487, 8.229, 11.382], [2.066, 2.523, 8.085], [9.458, 5.134, 10.714], [3.203, 5.957, 8.395], [12.547, 7.55, 11.295], [9.934, 5.125, 4.035], [8.934, 11.835, 7.784], [6.438, 6.643, 10.085], [9.62, 1.651, 12.1], [10.696, 8.67, 4.865], [4.783, 2.642, 10.858], [3.411, 5.719, 0.684], [5.544, 0.099, 7.362], [7.504, 8.143, 3.942], [8.672, 10.963, 0.593], [2.835, 1.246, 0.53], [1.093, 10.956, 12.432], [9.525, 8.992, 10.518]], "Si": [[11.44, 3.447, 3.479], [0.311, 3.824, 8.988], [12.717, 9.759, 5.04], [11.121, 6.988, 3.316], [4.812, 2.376, 0.246], [4.754, 4.251, 1.689], [6.289, 0.426, 5.238], [7.386, 0.341, 8.705], [9.699, 2.892, 10.165], [6.192, 6.343, 4.476], [5.27, 6.867, 8.148]]}}, "run_times": ["a learned potential's quench at 0.5 K/ps in LAMMPS, 4 melts to a run, 4 runs (400 atoms): 4,654 to 4,736 s each on 4 vCPUs (Intel Xeon).", "a learned potential's quench of 6 small cells in LAMMPS (78 atoms): 239 s on 4 vCPUs (AMD EPYC).", "r²SCAN-D3 relaxation, 6 runs (77 to 82 atoms): 82 to 330 s each on 16 vCPUs (AMD EPYC, Intel Xeon).", "r²SCAN-D3 single point, 6 runs (77 to 82 atoms): 9 to 20 s each on 16 vCPUs (AMD EPYC, Intel Xeon).", "HSE06 single point, 6 runs (77 to 82 atoms): 37 to 69 s each on 16 vCPUs (Intel Xeon)."]}